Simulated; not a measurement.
{"formula": "FrCm2Cl8", "space_group": "Cmmm", "property": "orbital make-up of the electronic states", "method": {"name": "r²SCAN+rVV10, with Löwdin's projections of the states", "program": "our DFT code", "known_error": "In our tests on 61 crystals, our DFT code and VASP agreed within 0.05 eV on a centre and 1 point on a share nine times in ten, but another choice of orbitals often changes a share by 10 to 60% of itself, and typically moves a centre by 0.1 eV, or by 0.3 for an early metal's d and 0.7 for a metal's p."}, "notes": ["Our DFT code projects the states on free atoms' orbitals, made orthogonal by Löwdin's method, and our own script averages over energy, so counts and shares are approximate.", "A shell's centre is the mean energy of the middle 80% of its filled states, over all its element's atoms, and its marks are the means around their 10% and 90% points. Its count includes its share of the bonds, so a formally empty shell has one too.", "Energies are from the Fermi level, and states are counted down to −12 eV, or −17 for Cm 6d and Cl 3p. A shell may have gaps between its marks, so its centre is a mean and needn't be a level. Weight in a distant band can pull a mark far out, and the centre too.", "In reality the 5f states of Cm are much changed by spin–orbit coupling and by correlation, which are left out, so their figures are only a rough guide.", "Densities of states are of both spins, and are converged to about 5%, except beside narrow peaks and in dips. Those at the Fermi level are averaged over about 0.1 eV, so beside a steep edge they take in its tail.", "The empty d shell of Fr isn't projected on, though those of Ca, Sr and Ba are. So the other atoms' figures take in part of that weight, and can read up to about a fifth higher than they would beside one of those three.", "The rest of the states lies in shells that aren't named, such as most elements' outer s, or in no orbital, as between the atoms. Most metals' empty p shells aren't projected on, so their neighbours' counts and shares take in part of that weight.", "The d shell of Cm is wide enough to take in part of the neighbours' states, so its weight in the filled states and at the Fermi level can be too high.", "The remaining notes are on the crystal's structure and ground state.", "Nearly all the compounds of Cm and Fr from which the hull is built are copies of like elements' compounds, so a missing competing phase is likelier than usual.", "Without a U, r²SCAN+rVV10 can turn an insulating oxide or halide with moments into a metal."], "caution": "The crystal's structure or ground state is in some doubt; see the notes after the results.", "values": {"filled_shells": {"Cm 6d": {"electrons_per_atom": 1.7, "centre_eV": null, "lower_mark_eV": null, "upper_mark_eV": -1.7}, "Cm 5f": {"electrons_per_atom": 7.1, "centre_eV": -1.97, "lower_mark_eV": -2.7, "upper_mark_eV": -1.2}, "Cl 3p": {"electrons_per_atom": 5.4, "centre_eV": -2.25, "lower_mark_eV": -3.9, "upper_mark_eV": -1.1}}, "states_at_the_fermi_level_per_eV_per_atom": 0.042, "mean_states_per_eV_per_atom_in_ranges_from_the_fermi_level": {"−1.5 to 0 eV": 0.94, "−0.3 to 0 eV": 0.042, "0 to 0.3 eV": 0.045, "0 to 1.5 eV": 0.061}, "shares_at_the_fermi_level_percent": {"Cl 3p": 94, "Cm 5f": 2, "Cm 6d": 1, "the rest": 3}, "states_at_the_fermi_level_per_eV_per_atom_of_its_element": {"Cm 6d": 0.002, "Cm 5f": 0.004, "Cl 3p": 0.055}}, "structure": {"cell": {"a": 8.493, "b": 13.748, "c": 5.323}, "sites": [["Fr", "2a", 0, 0, 0], ["Cm", "4j", 0, 0.305, 0.5], ["Cl", "4i", 0, 0.2638, 0], ["Cl", "4l", 0, 0.5, 0.2474], ["Cl", "8q", 0.1915, 0.1363, 0.5]], "relaxed_in": "r²SCAN+rVV10", "starting_structure": "a guess, made by putting other elements into another crystal's structure, with its cell estimated from like compounds, by learned potentials and a fit to DFT's volumes"}, "ground_state": {"method": "r²SCAN+rVV10", "program": "our DFT code", "energy_above_hull_meV_per_atom": 18, "magnetic_order": "antiferromagnetic"}, "notes_on_the_results": {"notes": ["Part of Cm 6d lies far down, among the s bands, which pull its lower mark down to −14.4 eV, and can pull its centre too, which comes out at −5.03 eV, so neither is given as a value.", "Within 1.5 eV of the Fermi level the density of states, per eV and atom and averaged over about 0.1 eV, is highest (2.33) at −1.10 eV. Within 1.5 eV of the Fermi level it is lowest (0.000) at the upper end of that range.", "The remaining notes are on the crystal's structure and ground state.", "The crystal's relaxation began in space group C2/m with 11 atoms in the primitive cell, and ended within 0.03 Å of the higher symmetry of space group Cmmm.", "The ground state's Fermi level lies about 1.4 eV below a gap of about 1.9 eV, with 1 hole between them for every 11 atoms.", "r²SCAN+rVV10 can choose the wrong magnetic order in a metal."]}, "run_times": {"this_property": ["Our DFT code, r²SCAN+rVV10 single point with density of states, 2 runs (22 atoms, 576-point k-mesh for the density of states, spin-polarised): 25 min (150 k-points) and 36 min (4×4×4 k-mesh) on 16 vCPUs (Intel Xeon)."]}}